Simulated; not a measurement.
{"property": "cleavage with guests", "host": "Al", "host_structure": "fcc", "plane": "(1 1 1)", "guest": "La on Al sites", "coverage": "3.63 per nm², which is 1 in 4 of the plane's own cells", "series": ["The cleavage of fcc Al on (1 1 1), with guests on Al sites, 1 in 4 cells", "The cleavage of fcc Al on (1 1 1), with La on Al sites"], "definition": "The guests lie in an ordered sheet at the cut. The work of separation is the energy to part the crystal at a cut, per unit area, and so is the sum of the two new faces' energies. The rigid one moves the two sides apart with no atom relaxed, and the traction is its slope with the opening. The relaxed work's change for each guest is the guest's energy on the new face less that in the crystal, which is the segregation energy in Rice and Wang's theory of embrittlement. A negative one weakens the crystal. The number of guests is fixed, as in a fast fracture, and every cell is neutral. The relaxed work takes them from their lowest form in the crystal to their lowest on a face, and the rigid one parts the crystal as it has relaxed around them. The rigid values are those of one cut. The cut one layer further along, or one that leaves the guests on the other half, can be weaker. Other defects of the same atoms in the crystal, such as an interstitial guest beside a vacancy, weren't searched, and may be lower. The z axis is the plane's normal, so a slab's upper face is (1 1 1).", "method": "r²SCAN in VASP 6.6.1 (a patched build), on 28 sites that are 16.1 Å thick, in a cell of 5.64 × 5.64 Å at 60°, with about 12.5 Å of vacuum once they're apart. The learned potential PET-MAD ranked the plane's cuts, of which r²SCAN's lowest was taken, and searched the clean faces for a reconstruction in this cell. It then relaxed the guest from the faces' outermost Al sites, and from each sort of Al site in the crystal, in 22 relaxations. r²SCAN relaxed the lowest forms, and every value and structure here is DFT's. In the crystal the plane's lattice and the cell's lean were held, and its height relaxed on the coarser mesh, so the traction at no opening isn't quite zero. The guest was given no moment of its own in its relaxations. Proposed forms in which a layer peels off, or a whole dense plane of a clean face slides onto other sites, were left out, since in a metastable crystal they begin another phase. The slab's middle, with 4 of its atoms, was held as in the crystal. The rest was relaxed on 48 k-points, and the energy is on 121 k-points, with Methfessel–Paxton smearing of 0.4 eV and, where its faces differ, a dipole correction. A relaxation had that only if the slab has a gap and its two vacuum levels differ by over 1 eV. The closed cell has the same points in the plane, and its cut was opened by lengthening its third vector, with fewer points along that as it opens, which can move the curve's tail by up to 3% of the work. All values are from plane waves to 600 eV and the PAW datasets Al and La_GW. Stresses were corrected for the basis's Pulay stress. The clean cells were run without spin. PBEsol, RPBE and r²SCAN+rVV10 repeated the key energies, and the traction at r²SCAN's peak, as single points on its structures, strained to their own lattices, but for r²SCAN+rVV10, which is on r²SCAN's. The other functionals had the starting moments of r²SCAN's magnetic states, and tried no others. Bader's charges are from critic2. Neighbours are listed out to 3.44 Å, or to 1.22 times the nearest one's distance if that is more, and gaps are those on the k-mesh. There is no spin–orbit coupling, zero-point motion or temperature.", "known_errors": "On the cases calculated so far, the main method missed its check against published measurements, most of them taken from abstracts or at second hand: against solutes' measured enthalpies of segregation to elements' surfaces, the sign was right in 63 of 69. The size was off by 85% (0.33 eV) at the median of 30, and typically 1.7 times the measured one, and the order was right in 87% of the pairs whose measurements differ by over 30%. In a few tests, a finer k-mesh, a thicker slab or single points in a second code, our DFT code, moved a guest's change in the relaxed work by about 0.01 eV, or under 1% of its cell's work. A harder search of 9 random cases moved none by over 0.01 eV. Those forms are included, but a face, or a guest on a site, may have a lower one too. The changes in the rigid work and the traction depend far more on the guest's form, and on how it lies to the cut: with N in AlN, two equally low forms give the first as 0.0 and −1.0 eV. ", "doubts": ["Some of these results are doubtful; see the notes after them."], "change_in_the_relaxed_work_eV_per_guest": {"r2SCAN": -1.51, "PBEsol": -1.3, "RPBE": -1.2, "r2SCAN+rVV10": -1.57}, "agreement_on_that_change": "The methods agree on the sign. They span 0.37 eV, or 27% of their mean size.", "change_in_the_relaxed_work_percent": {"r2SCAN": -46.4, "PBEsol": -38.3, "RPBE": -44.4, "r2SCAN+rVV10": -41.4}, "change_in_the_rigid_work_eV_per_guest": {"r2SCAN": -0.42, "PBEsol": -0.25, "RPBE": -0.27, "r2SCAN+rVV10": -0.46}, "change_in_the_peak_traction_percent": {"r2SCAN": -43.5, "PBEsol": -26.8, "RPBE": -35.2, "r2SCAN+rVV10": -40.9}, "agreement_on_the_traction's_change": "The methods agree on the sign. They span 16.7 percentage points, or 46% of their mean size.", "relaxed_work_of_separation_J_per_m2": {"with_guests": {"r2SCAN": 1.014, "PBEsol": 1.206, "RPBE": 0.841, "r2SCAN+rVV10": 1.292}, "clean": {"r2SCAN": 1.89, "PBEsol": 1.954, "RPBE": 1.514, "r2SCAN+rVV10": 2.2}}, "peak_traction_GPa": {"with_guests": {"r2SCAN": 7.69, "PBEsol": 8.89, "RPBE": 7.01, "r2SCAN+rVV10": 8.28}, "clean": {"r2SCAN": 13.6, "PBEsol": 12.1, "RPBE": 10.8, "r2SCAN+rVV10": 14.0}}, "cut": {"bonds_broken_in_the_cell": "12 Al–Al of 2.82 Å", "outermost_atoms": "4 Al on both faces", "gap_between_its_atomic_planes_ang": 2.3}, "perfect_crystal_r2SCAN": {"space_group": "Fm-3m (225)", "conventional_cell_to_which_the_indices_refer": {"a_ang": 3.988}, "atoms": [{"element": "Al", "neighbours_ang": "12 Al at 2.820", "bader_charge_e": 0.0}]}, "guest_in_the_crystal_r2SCAN": {"distance_from_the_cut's_middle_ang": 0.73, "neighbours_ang": "6 Al at 3.092, 3 Al at 3.173, 3 Al at 3.469", "bader_charge_e": 1.0, "expansion_along_the_normal_on_the_coarser_mesh_ang": 1.62, "starts_on_the_coarser_mesh": [{"start": "one of the search's", "energy_eV": 0.51, "distance_from_the_cut's_middle_ang": 1.28, "neighbours_ang": "6 Al at 2.820, 6 Al at 3.054"}, {"start": "one of the search's", "ended": "as the one given"}], "structure": {"cell_ang": [[5.64, 0.0, 0.0], [2.82, 4.884, 0.0], [-2.82, -1.628, 17.737]], "atoms_ang": ["Al 1.420 0.839 0.489", "Al 2.810 1.641 4.279", "Al 4.240 2.467 6.552", "Al 5.646 3.279 8.910", "Al 7.060 4.095 11.234", "Al 8.492 4.922 13.562", "Al 2.823 3.285 2.012", "Al 4.240 4.118 4.279", "Al 5.656 4.906 6.596", "Al 7.060 5.727 8.910", "Al 8.475 6.534 11.213", "Al 9.880 7.326 13.562", "Al 11.311 8.153 15.763", "Al 4.240 0.831 2.012", "Al 5.670 1.641 4.279", "Al 7.060 2.474 6.596", "Al 8.474 3.279 8.910", "Al 9.880 4.101 11.213", "Al 11.268 4.922 13.562", "Al 12.700 5.747 15.763", "Al 5.657 3.285 2.012", "Al 7.060 4.095 4.272", "Al 8.464 4.906 6.596", "Al 9.880 5.723 8.897", "Al 11.285 6.534 11.213", "Al 12.700 7.351 13.468", "Al 14.089 8.153 15.763", "La 9.880 5.723 17.030"]}}, "guest_on_a_face_r2SCAN": {"face": "upper", "height_over_the_host's_outermost_atom_ang": 1.25, "neighbours_ang": "6 Al at 3.084", "bader_charge_e": 1.0, "work_function_eV": {"upper_face": 1.71, "lower_face": 4.1}, "starts_on_the_coarser_mesh": [{"start": "one of the search's", "ended": "as the one given"}], "structure": {"cell_ang": [[5.64, 0.0, 0.0], [2.82, 4.884, 0.0], [0.0, 0.0, 26.3]], "atoms_ang": ["Al 1.409 0.812 6.202", "Al 2.819 1.625 8.529", "Al 4.229 2.440 10.836", "Al 5.639 3.254 13.158", "Al 7.049 4.068 15.487", "Al 8.479 4.894 17.814", "Al 2.820 3.253 6.200", "Al 4.229 4.068 8.529", "Al 5.640 4.881 10.836", "Al 7.049 5.696 13.158", "Al 8.463 6.508 15.464", "Al 9.869 7.301 17.814", "Al 11.300 8.126 20.012", "Al 4.229 0.812 6.200", "Al 5.640 1.625 8.529", "Al 7.049 2.441 10.836", "Al 8.459 3.254 13.158", "Al 9.869 4.073 15.464", "Al 11.259 4.894 17.814", "Al 12.689 5.720 20.012", "Al 5.638 3.253 6.200", "Al 7.049 4.068 8.527", "Al 8.458 4.881 10.836", "Al 9.869 5.696 13.158", "Al 11.275 6.508 15.464", "Al 12.689 7.324 17.726", "Al 14.079 8.126 20.012", "La 9.869 5.696 21.261"]}}, "clean_slab_r2SCAN": {"work_function_eV": 4.08, "largest_move_from_the_crystal's_sites_ang": 0.04}, "rigid_opening_with_guests_r2SCAN": {"columns": ["opening_ang", "energy_J_per_m2", "traction_GPa"], "rows": ["0 | 0.0 | 0.05", "0.25 | 0.081 | 5.66", "0.45 | 0.214 | 7.37", "0.65 | 0.366 | 7.69", "0.9 | 0.552 | 7.17", "1.4 | 0.866 | 5.37", "2.2 | 1.193 | 3.04", "apart | 1.65 | –"]}, "rigid_opening_clean_r2SCAN": {"columns": ["opening_ang", "energy_J_per_m2", "traction_GPa"], "rows": ["0 | 0.0 | 0.33", "0.25 | 0.172 | 11.3", "0.45 | 0.427 | 13.6", "0.65 | 0.695 | 12.9", "0.9 | 0.986 | 10.3", "1.4 | 1.387 | 5.84", "2.2 | 1.692 | 2.41", "apart | 1.893 | –"]}, "notes_on_the_results": {"doubts": ["The guests by themselves part the crystal by 1.6 Å, so the work is only what is left of it. A work under about 0.02 J/m², or a traction under about 0.5 GPa, is within its error of zero."]}, "run_times": ["r²SCAN relaxation of the crystal, in VASP (1 atoms): 97 s on 16 vCPUs (AMD EPYC).", "a search of cuts and their faces on the learned potential PET-MAD (7 atoms): 77 s on 16 vCPUs (AMD EPYC).", "r²SCAN relaxation of a slab, in VASP (7 atoms): 46 s on 16 vCPUs (AMD EPYC).", "r²SCAN relaxation of a slab, from a shake, in VASP (7 atoms): 198 s on 16 vCPUs (AMD EPYC).", "a search of faces in a wider cell on the learned potential PET-MAD (28 atoms): 206 s on 16 vCPUs (AMD EPYC).", "r²SCAN relaxation of a slab, in VASP, 2 runs (28 atoms): 111 to 438 s each on 32 vCPUs (AMD EPYC).", "r²SCAN relaxation of a slab, from a shake, in VASP (28 atoms): 769 s on 32 vCPUs (AMD EPYC).", "a search of a guest's sites on the learned potential PET-MAD (28 atoms): 147 s on 16 vCPUs (AMD EPYC).", "r²SCAN single point of the closed cell, in VASP, 3 runs (28 atoms): 97 to 578 s each on 32 vCPUs (AMD EPYC, Intel Xeon).", "r²SCAN single point of a slab, in VASP, 4 runs (28 atoms): 180 to 593 s each on 32 vCPUs (AMD EPYC, Intel Xeon).", "r²SCAN single point of a partly opened cut, in VASP, 12 runs (28 atoms): 197 to 488 s each on 32 vCPUs (AMD EPYC, Intel Xeon).", "PBEsol relaxation of the crystal, in VASP (1 atoms): 20 s on 16 vCPUs (AMD EPYC).", "PBEsol single point of the closed cell, in VASP, 2 runs (28 atoms): 165 to 196 s each on 32 vCPUs (AMD EPYC).", "PBEsol single point of a slab, in VASP, 4 runs (28 atoms): 73 to 146 s each on 32 vCPUs (AMD EPYC, Intel Xeon).", "PBEsol single point of a partly opened cut, in VASP, 2 runs (28 atoms): 100 to 193 s each on 32 vCPUs (AMD EPYC).", "RPBE relaxation of the crystal, in VASP (1 atoms): 23 s on 16 vCPUs (AMD EPYC).", "RPBE single point of the closed cell, in VASP, 2 runs (28 atoms): 101 to 122 s each on 32 vCPUs (AMD EPYC, Intel Xeon).", "RPBE single point of a slab, in VASP, 4 runs (28 atoms): 60 to 194 s each on 32 vCPUs (AMD EPYC).", "RPBE single point of a partly opened cut, in VASP, 2 runs (28 atoms): 137 to 234 s each on 32 vCPUs (AMD EPYC).", "r²SCAN+rVV10 single point of the closed cell, in VASP, 2 runs (28 atoms): 144 to 507 s each on 32 vCPUs (AMD EPYC, Intel Xeon).", "r²SCAN+rVV10 single point of a slab, in VASP, 4 runs (28 atoms): 183 to 536 s each on 32 vCPUs (AMD EPYC, Intel Xeon).", "r²SCAN+rVV10 single point of a partly opened cut, in VASP, 2 runs (28 atoms): 382 to 489 s each on 32 vCPUs (AMD EPYC, Intel Xeon).", "r²SCAN relaxation of the crystal with its guest, in VASP, 2 runs (28 atoms): 505 to 621 s each on 32 vCPUs (AMD EPYC)."]}